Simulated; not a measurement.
{"material": "P4mm BaTiO₃(110) on F-43m YPtSb(110)", "family": "junctions of semiconductors and insulators", "design": {"substrate": "YPtSb", "film": "BaTiO3", "fit": 1}, "method": "One abrupt interface between two stoichiometric slabs in vacuum, at 0 K, with the film strained to the substrate. Indices are on the axes of each space group's standard setting. Each crystal was relaxed beforehand in r²SCAN+rVV10 in VASP. The learned potential PET-MAD ranked its faces and endings, and with D3 chose the arrangement, and but for magnetic metals and some other magnets set the film's thinning and inner displacements and each slab's far face, which DFT holds as they are. r²SCAN+rVV10 in our DFT code (PAW, 480 eV, dipole correction) relaxed up to 6 Å on each side of the interface, and the same atoms of each slab alone, for up to three pairs of endings. The values are those of the pair with the highest work of separation less the cost of its two cuts, which is the potential's less what the bare slabs gain in DFT. Band edges are those of the unstrained bulk crystals in HSE06, plus any spin–orbit shift from r²SCAN in VASP, lined up by the atoms' potentials in each slab's middle, and followed to the interface along any field there.", "check_against_measurements": {"summary": "The valence offsets were compared with published measurements on 103 pairs, whatever face was measured, and the conduction offsets on 40, many of them derived from measured gaps. They were 0.91 and 0.93 eV off (root mean square). Half of the valence offsets were within 0.38 eV, but 19 missed by over 1 eV, and the worst by 3.9 eV. Sorted afterwards, those with a face that is said to be made neutral by a partly filled plane, or with a warning of a field, did no better than predicting no change, and those with a gap of over 6 eV were about 1.2 eV off. The work and the dipole are unchecked. About a fifth of the library was added after this comparison: most of its magnets, ordered alloys and semimetals, every crystal of over 24 atoms, and those with Pr, Nd or a noble gas.", "properties": {"valence offset": {"bar": "missed, with a mean error in a change of 0.92 eV, against a bar of 0.35 and 1.76 for predicting no change", "least_change_taken_as_resolved": "0.95 eV"}, "conduction offset": {"bar": "missed, with a mean error in a change of 0.70 eV, against a bar of 0.35 and 1.42 for predicting no change", "least_change_taken_as_resolved": "0.95 eV"}}}, "known_limit": "Our DFT code often warns that a k-mesh, which is shifted off Γ, lacks the crystal's symmetry. For 107 bulk crystals with that warning, the HSE06 gaps were within 0.1 eV of VASP's. Its effect on the slabs is untested.", "warnings": ["Nothing tests how far the two crystals would react in time, or whether this interface could be grown. Other faces, endings or oxygen contents can give very different values."], "caution": "Some of these results are doubtful; see the notes after them.", "substrate": {"formula": "YPtSb", "space_group": "F-43m", "lattice_lengths_A": [6.566, 6.566, 6.566], "face": "(110)", "cells_in_the_ending": 1, "outer_planes_before_relaxing": "YPtSb, YPtSb at 2.3 Å", "on_the_relaxed_bare_face": "each element's outermost atom lies at a depth of 0.0 Å for Sb, 0.1 Å for Y and 0.3 Å for Pt", "hse06_gap_eV": 0.64, "r2scan_rvv10_gap_without_spin_orbit_coupling_eV": 0.53, "spin_orbit_coupling_included": true, "bare_ionisation_energy_eV": 3.62, "bare_electron_affinity_eV": 2.98}, "film": {"formula": "BaTiO3", "space_group": "P4mm", "lattice_lengths_A": [3.976, 3.976, 4.038], "face": "(110)", "cells_in_the_ending": 1, "outer_planes_before_relaxing": "O, BaTiO at 1.4 Å, O₂ at 2.8 Å (the cut goes through a plane of O₂, and leaves it partly filled, with O)", "on_the_relaxed_bare_face": "each element's outermost atom lies at a depth of 0.0 Å for O, 1.0 Å for Ba and 1.2 Å for Ti", "note": "The lattice lengths are the unstrained crystal's, and the bare levels the strained film's.", "hse06_gap_eV": 3.28, "r2scan_rvv10_gap_without_spin_orbit_coupling_eV": 2.21, "spin_orbit_coupling_included": true, "bare_ionisation_energy_eV": 6.87, "bare_electron_affinity_eV": 3.58}, "fit": "4 cells of BaTiO₃(110) on 3 of YPtSb(110), with [001] along [1-1-2], in 91.4 Å² and 230 atoms; the film is strained by +1.1% and −0.4% in the plane and +0.6% along its normal", "values": {"valence_offset_eV": -3.58, "conduction_offset_eV": -0.93, "work_of_separation_J_per_m2": 1.39, "shortest_distance_across_A": 2.17, "interface_dipole_eV": -0.33, "alignment": "a broken gap (type III), with the lower conduction edge in BaTiO₃ and the higher valence edge in YPtSb"}, "standard_errors": {"valence_offset_eV": 0.2, "conduction_offset_eV": 0.2, "interface_dipole_eV": 0.2}, "definitions": {"valence_offset_eV": "The film's valence edge less the substrate's.", "conduction_offset_eV": "The film's conduction edge less the substrate's.", "work_of_separation_J_per_m2": "The energy to part the interface into two relaxed slabs, with the film still strained.", "shortest_distance_across_A": "The shortest distance between an atom of the substrate and one of the film.", "interface_dipole_eV": "How far joining raises the film's levels against the substrate's, from where a common vacuum level puts them.", "standard_errors": "Rough allowances for tied endings, a field in a slab, charge in r²SCAN's bands or a semimetal's gap on the k-mesh. They aren't statistical, and leave out the method's own error."}, "search": ["the learned potential PET-MAD, with D3's dispersion, relaxed 32 placings, and has a work of separation of 1.48 J/m² for this one", "YPtSb ends, before relaxing and in one cell of its face, in YPtSb, YPtSb at 2.3 Å", "BaTiO₃ ends, before relaxing and in one cell of its face, in O, BaTiO at 1.4 Å, O₂ at 2.8 Å (the cut goes through a plane of O₂, and leaves it partly filled, with O)"], "other_endings": [], "bonding": "shortest distance across 2.17 Å (O–Y, the film's atom first); contacts within 1.17 times their covalent radii and 0.7 Å of both atoms' shortest: O–Y 5.5 per nm² at 2.17–2.61 Å, O–Pt 1.1 per nm² at 2.27 Å, Ti–Pt 1.1 per nm² at 2.89 Å, Ba–Pt 1.1 per nm² at 3.43 Å, Ba–Sb 4.4 per nm² at 3.51–3.70 Å", "structure": {"cell_A": [[4.643, 6.566, 0.0], [-9.285, 6.566, 0.0], [0.0, 0.0, 56.0]], "symbols": "Y Pt Sb Y Pt Sb Y Pt Sb Y Pt Sb Y Pt Sb Y Pt Sb Y Pt Sb Y Pt Sb Y Pt Sb Y Pt Sb Y Pt Sb Y Pt Sb Y Pt Sb Y Pt Sb Y Pt Sb Y Pt Sb Y Pt Sb Y Pt Sb Y Pt Sb Y Pt Sb Y Pt Sb Y Pt Sb Y Pt Sb Y Pt Sb Y Pt Sb Y Pt Sb Y Pt Sb Y Pt Sb Y Pt Sb Y Pt Sb O Ba Ti O O O Ba Ti O O O Ba Ti O O O Ba Ti O O O Ba Ti O O O Ba Ti O O O Ba Ti O O O Ba Ti O O O Ba Ti O O O Ba Ti O O O Ba Ti O O O Ba Ti O O O Ba Ti O O O Ba Ti O O O Ba Ti O O O Ba Ti O O O Ba Ti O O O Ba Ti O O O Ba Ti O O O Ba Ti O O O Ba Ti O O O Ba Ti O O O Ba Ti O O O Ba Ti O O O Ba Ti O O O Ba Ti O O O Ba Ti O O O Ba Ti O O", "substrate_atoms": 90, "positions_from_the_learned_potential_A": [[-2.32, 9.84, 7.01], [-4.64, 11.52, 7.21], [-2.32, 6.56, 6.91], [-4.64, 6.59, 9.34], [-2.32, 8.24, 9.32], [-4.64, 9.83, 9.34], [-2.32, 9.85, 11.65], [-4.64, 11.49, 11.65], [-2.32, 6.57, 11.65], [-4.64, 13.13, 13.97], [-2.32, 8.21, 13.97], [-4.64, 9.85, 13.97], [-2.32, 9.85, 16.3], [-4.64, 11.49, 16.3], [-2.32, 6.57, 16.3], [-4.64, 6.57, 18.62], [-2.32, 8.21, 18.62], [-4.64, 9.85, 18.62], [-2.32, 9.85, 20.94], [-4.64, 11.49, 20.94], [-6.96, 6.57, 20.94], [-4.64, 6.57, 23.26], [-2.32, 8.21, 23.26], [-4.64, 9.85, 23.26], [-2.29, 9.9, 25.53], [-4.62, 11.52, 25.55], [-2.34, 6.56, 25.62], [-4.79, 6.62, 28.22], [-2.29, 8.3, 27.67], [-4.74, 9.81, 27.83], [-6.96, 9.84, 7.01], [0.0, 4.96, 7.21], [-6.96, 6.56, 6.91], [0.0, 0.02, 9.34], [-6.97, 8.24, 9.32], [-0.0, 3.27, 9.34], [2.32, 3.28, 11.65], [0.0, 4.92, 11.65], [-6.96, 6.57, 11.65], [-0.0, 6.57, 13.97], [-6.96, 8.21, 13.97], [0.0, 3.28, 13.97], [-6.96, 9.85, 16.3], [-0.0, 4.92, 16.3], [-6.96, 6.57, 16.3], [0.0, 0.0, 18.62], [-6.96, 8.21, 18.62], [0.0, 3.28, 18.62], [-6.96, 9.85, 20.94], [-0.0, 4.92, 20.94], [2.32, 6.57, 20.94], [0.0, 0.0, 23.26], [-6.96, 8.21, 23.26], [-0.0, 3.28, 23.26], [2.31, 3.38, 25.46], [-0.08, 4.93, 25.58], [-6.94, 6.55, 25.55], [-9.16, 6.5, 27.94], [-7.01, 8.34, 27.59], [0.08, 3.31, 27.85], [-2.32, 3.27, 7.01], [-4.64, 4.96, 7.21], [2.32, 6.56, 6.91], [0.0, 6.59, 9.34], [-2.32, 1.68, 9.32], [-0.0, 9.83, 9.34], [-2.32, 3.28, 11.65], [-4.64, 4.92, 11.65], [2.32, 6.57, 11.65], [-4.64, 6.57, 13.97], [2.32, 8.21, 13.97], [-0.0, 9.85, 13.97], [-2.32, 3.28, 16.3], [-4.64, 4.92, 16.3], [2.32, 6.57, 16.3], [-0.0, 6.57, 18.62], [-2.32, 1.64, 18.62], [-0.0, 9.85, 18.62], [-2.32, 3.28, 20.94], [-4.64, 4.92, 20.94], [-2.32, 6.57, 20.94], [-0.0, 6.57, 23.26], [2.32, 8.21, 23.26], [-4.64, 3.28, 23.26], [-2.35, 3.23, 25.71], [-4.6, 4.99, 25.72], [2.33, 6.58, 25.57], [0.06, 6.57, 27.91], [-2.49, 2.0, 28.4], [-4.73, 3.36, 27.99], [-7.77, 5.75, 49.09], [-5.43, 11.51, 48.07], [-6.76, 5.1, 47.83], [-5.34, 6.47, 47.91], [-5.33, 4.0, 46.59], [-7.71, 5.7, 46.42], [-3.11, 9.89, 45.07], [-8.96, 6.71, 45.13], [-7.77, 8.15, 45.12], [-7.72, 5.7, 43.66], [-5.4, 4.06, 43.72], [-5.45, 11.54, 42.27], [-6.65, 5.06, 42.28], [-5.43, 6.51, 42.27], [-5.39, 4.06, 40.84], [-7.72, 5.7, 40.89], [-3.13, 9.9, 39.45], [-8.97, 6.7, 39.45], [-7.75, 8.15, 39.44], [-7.72, 5.7, 38.01], [-5.4, 4.06, 38.06], [-5.45, 11.54, 36.62], [-6.65, 5.06, 36.62], [-5.43, 6.51, 36.62], [-5.41, 4.08, 35.11], [-7.74, 5.72, 35.18], [-3.1, 9.89, 33.81], [-8.89, 6.67, 33.84], [-7.75, 8.14, 33.77], [-7.69, 5.76, 32.32], [-5.35, 4.08, 32.3], [-5.45, 11.5, 31.01], [-6.76, 5.07, 30.9], [-5.44, 6.41, 30.6], [-7.83, 5.72, 29.59], [-3.13, 2.47, 49.09], [-0.79, 8.23, 48.07], [-2.12, 1.82, 47.83], [-0.7, 3.18, 47.91], [-0.68, 0.72, 46.59], [-3.07, 2.42, 46.42], [1.53, 6.61, 45.07], [-4.32, 3.43, 45.13], [-3.12, 4.87, 45.12], [-3.07, 2.42, 43.66], [-0.75, 0.78, 43.72], [-0.81, 8.26, 42.27], [-2.01, 1.78, 42.28], [-0.78, 3.22, 42.27], [-0.75, 0.78, 40.84], [-3.07, 2.42, 40.89], [1.51, 6.62, 39.45], [-4.33, 3.42, 39.45], [-3.1, 4.86, 39.44], [-3.07, 2.42, 38.01], [-0.75, 0.78, 38.06], [-0.81, 8.26, 36.62], [-2.01, 1.78, 36.62], [-0.78, 3.22, 36.62], [-0.74, 0.77, 35.14], [-3.07, 2.42, 35.19], [1.54, 6.62, 33.82], [-4.31, 3.43, 33.72], [-3.11, 4.88, 33.75], [-3.13, 2.41, 32.25], [-0.74, 0.77, 32.36], [-0.75, 8.23, 30.96], [-1.81, 1.68, 31.07], [-0.78, 3.21, 31.07], [3.56, 7.32, 29.57], [-5.45, 9.03, 49.09], [-7.75, 8.23, 48.07], [-4.44, 8.38, 47.83], [-3.02, 9.75, 47.91], [-3.0, 7.29, 46.59], [-5.39, 8.98, 46.42], [-5.43, 6.61, 45.07], [-6.64, 9.99, 45.13], [-5.45, 11.44, 45.12], [-5.39, 8.98, 43.66], [-3.07, 7.34, 43.72], [-7.77, 8.26, 42.27], [-4.33, 8.34, 42.28], [-3.1, 9.79, 42.27], [-3.07, 7.34, 40.84], [-5.4, 8.99, 40.89], [-5.45, 6.62, 39.45], [-6.65, 9.98, 39.45], [-5.43, 11.43, 39.44], [-5.39, 8.98, 38.01], [-3.07, 7.34, 38.06], [-7.77, 8.26, 36.62], [-4.33, 8.34, 36.62], [-3.1, 9.79, 36.62], [-3.08, 7.35, 35.16], [-5.4, 8.98, 35.16], [-5.42, 6.6, 33.77], [-6.63, 9.94, 33.76], [-5.42, 11.41, 33.73], [-5.44, 8.93, 32.13], [-3.1, 7.34, 32.38], [-7.72, 8.25, 30.86], [-4.02, 8.23, 31.05], [-3.03, 9.81, 31.01], [-3.24, 7.32, 29.63], [-0.81, 5.75, 49.09], [-3.11, 4.95, 48.07], [0.2, 5.1, 47.83], [1.62, 6.47, 47.91], [1.64, 4.0, 46.59], [-0.75, 5.7, 46.42], [-0.79, 3.32, 45.07], [-2.0, 6.71, 45.13], [-0.8, 8.15, 45.12], [-0.75, 5.7, 43.66], [1.57, 4.06, 43.72], [-3.13, 4.98, 42.27], [0.31, 5.06, 42.28], [1.54, 6.51, 42.27], [1.57, 4.06, 40.84], [-0.75, 5.7, 40.89], [-0.81, 3.33, 39.45], [-2.01, 6.7, 39.45], [-0.78, 8.15, 39.44], [-0.75, 5.7, 38.01], [1.57, 4.06, 38.06], [-3.13, 4.98, 36.62], [0.31, 5.06, 36.62], [1.54, 6.51, 36.62], [1.56, 4.07, 35.11], [-0.78, 5.74, 35.21], [-0.8, 3.3, 33.83], [-1.94, 6.65, 33.88], [-0.82, 8.15, 33.76], [-0.79, 5.7, 32.46], [1.59, 3.99, 32.3], [-3.01, 4.88, 30.85], [0.27, 5.08, 31.11], [1.52, 6.41, 31.09], [-0.72, 5.8, 29.75]], "relaxed_positions_A": [[-2.32, 9.84, 7.01], [-4.64, 11.52, 7.21], [-2.32, 6.56, 6.91], [-4.64, 6.59, 9.34], [-2.32, 8.24, 9.32], [-4.64, 9.83, 9.34], [-2.32, 9.85, 11.65], [-4.64, 11.49, 11.65], [-2.32, 6.57, 11.65], [-4.64, 13.13, 13.97], [-2.32, 8.21, 13.97], [-4.64, 9.85, 13.97], [-2.32, 9.85, 16.3], [-4.64, 11.49, 16.3], [-2.32, 6.57, 16.3], [-4.64, 6.57, 18.62], [-2.32, 8.21, 18.62], [-4.64, 9.85, 18.62], [-2.32, 9.85, 20.94], [-4.64, 11.49, 20.94], [-6.96, 6.57, 20.94], [-4.64, 6.57, 23.26], [-2.32, 8.21, 23.26], [-4.64, 9.85, 23.26], [-2.31, 9.85, 25.54], [-4.63, 11.54, 25.53], [-2.37, 6.52, 25.6], [-4.77, 6.57, 28.18], [-2.33, 8.22, 27.64], [-4.66, 9.8, 27.83], [-6.96, 9.84, 7.01], [0.0, 4.96, 7.21], [-6.96, 6.56, 6.91], [0.0, 0.02, 9.34], [-6.97, 8.24, 9.32], [-0.0, 3.27, 9.34], [2.32, 3.28, 11.65], [0.0, 4.92, 11.65], [-6.96, 6.57, 11.65], [0.0, 6.57, 13.97], [-6.96, 8.21, 13.97], [0.0, 3.28, 13.97], [-6.96, 9.85, 16.3], [0.0, 4.92, 16.3], [-6.96, 6.57, 16.3], [0.0, 0.0, 18.62], [-6.96, 8.21, 18.62], [0.0, 3.28, 18.62], [-6.96, 9.85, 20.94], [0.0, 4.92, 20.94], [2.32, 6.57, 20.94], [0.0, 0.0, 23.26], [-6.96, 8.21, 23.26], [0.0, 3.28, 23.26], [2.31, 3.36, 25.5], [-0.04, 4.94, 25.54], [-6.92, 6.53, 25.56], [-9.18, 6.53, 27.95], [-6.94, 8.29, 27.6], [0.13, 3.3, 27.9], [-2.32, 3.27, 7.01], [-4.64, 4.96, 7.21], [2.32, 6.56, 6.91], [0.0, 6.59, 9.34], [-2.32, 1.68, 9.32], [-0.0, 9.83, 9.34], [-2.32, 3.28, 11.65], [-4.64, 4.92, 11.65], [2.32, 6.57, 11.65], [-4.64, 6.57, 13.97], [2.32, 8.21, 13.97], [0.0, 9.85, 13.97], [-2.32, 3.28, 16.3], [-4.64, 4.92, 16.3], [2.32, 6.57, 16.3], [0.0, 6.57, 18.62], [-2.32, 1.64, 18.62], [0.0, 9.85, 18.62], [-2.32, 3.28, 20.94], [-4.64, 4.92, 20.94], [-2.32, 6.57, 20.94], [0.0, 6.57, 23.26], [2.32, 8.21, 23.26], [-4.64, 3.28, 23.26], [-2.32, 3.23, 25.72], [-4.63, 4.94, 25.63], [2.33, 6.6, 25.61], [-0.02, 6.51, 27.91], [-2.51, 1.8, 28.23], [-4.74, 3.3, 27.98], [-7.85, 5.67, 49.07], [-5.52, 11.44, 48.05], [-6.84, 5.02, 47.81], [-5.43, 6.39, 47.89], [-5.41, 3.93, 46.57], [-7.79, 5.63, 46.4], [-3.19, 9.81, 45.05], [-9.04, 6.64, 45.11], [-7.85, 8.08, 45.1], [-7.8, 5.63, 43.64], [-5.48, 3.99, 43.7], [-5.53, 11.47, 42.25], [-6.73, 4.99, 42.25], [-5.51, 6.43, 42.25], [-5.48, 3.99, 40.81], [-7.8, 5.63, 40.87], [-3.21, 9.83, 39.42], [-9.06, 6.63, 39.43], [-7.83, 8.07, 39.42], [-7.8, 5.63, 37.99], [-5.48, 3.99, 38.04], [-5.53, 11.47, 36.6], [-6.73, 4.99, 36.6], [-5.51, 6.43, 36.59], [-5.51, 4.01, 35.12], [-7.84, 5.66, 35.19], [-3.19, 9.83, 33.8], [-9.01, 6.59, 33.83], [-7.86, 8.09, 33.76], [-7.81, 5.7, 32.34], [-5.46, 4.04, 32.3], [-5.59, 11.41, 30.94], [-6.86, 5.02, 30.92], [-5.55, 6.4, 30.66], [-7.92, 5.69, 29.61], [-3.21, 2.39, 49.07], [-0.87, 8.16, 48.05], [-2.2, 1.74, 47.81], [-0.79, 3.11, 47.89], [-0.77, 0.65, 46.57], [-3.15, 2.34, 46.4], [1.45, 6.53, 45.05], [-4.4, 3.36, 45.11], [-3.21, 4.8, 45.1], [-3.16, 2.35, 43.64], [-0.84, 0.7, 43.7], [-0.89, 8.18, 42.25], [-2.09, 1.7, 42.25], [-0.87, 3.15, 42.25], [-0.84, 0.7, 40.81], [-3.16, 2.35, 40.87], [1.43, 6.54, 39.42], [-4.41, 3.34, 39.43], [-3.19, 4.79, 39.42], [-3.16, 2.35, 37.99], [-0.84, 0.7, 38.04], [-0.89, 8.18, 36.6], [-2.09, 1.7, 36.6], [-0.87, 3.15, 36.59], [-0.85, 0.7, 35.15], [-3.16, 2.36, 35.19], [1.44, 6.54, 33.79], [-4.41, 3.35, 33.71], [-3.21, 4.82, 33.76], [-3.26, 2.35, 32.26], [-0.85, 0.71, 32.36], [-0.88, 8.19, 30.95], [-1.93, 1.59, 31.06], [-0.93, 3.15, 31.07], [3.52, 7.23, 29.61], [-5.53, 8.96, 49.07], [-7.84, 8.16, 48.05], [-4.52, 8.31, 47.81], [-3.11, 9.68, 47.89], [-3.09, 7.21, 46.57], [-5.47, 8.91, 46.4], [-5.52, 6.53, 45.05], [-6.72, 9.92, 45.11], [-5.53, 11.36, 45.1], [-5.48, 8.91, 43.64], [-3.16, 7.27, 43.7], [-7.86, 8.18, 42.25], [-4.41, 8.27, 42.25], [-3.19, 9.72, 42.25], [-3.16, 7.27, 40.81], [-5.48, 8.91, 40.87], [-5.53, 6.54, 39.42], [-6.73, 9.91, 39.43], [-5.51, 11.36, 39.42], [-5.48, 8.91, 37.99], [-3.16, 7.27, 38.04], [-7.86, 8.18, 36.6], [-4.41, 8.27, 36.6], [-3.19, 9.72, 36.59], [-3.19, 7.28, 35.18], [-5.5, 8.93, 35.17], [-5.53, 6.53, 33.76], [-6.72, 9.87, 33.74], [-5.52, 11.36, 33.72], [-5.57, 8.89, 32.18], [-3.21, 7.29, 32.4], [-7.85, 8.17, 30.91], [-4.15, 8.16, 31.07], [-3.16, 9.76, 31.02], [-3.34, 7.28, 29.67], [-0.89, 5.67, 49.07], [-3.2, 4.88, 48.05], [0.12, 5.02, 47.81], [1.53, 6.39, 47.89], [1.55, 3.93, 46.57], [-0.83, 5.63, 46.4], [-0.87, 3.25, 45.05], [-2.08, 6.64, 45.11], [-0.89, 8.08, 45.1], [-0.84, 5.63, 43.64], [1.48, 3.99, 43.7], [-3.21, 4.9, 42.25], [0.23, 4.99, 42.25], [1.45, 6.43, 42.25], [1.48, 3.99, 40.81], [-0.84, 5.63, 40.87], [-0.89, 3.26, 39.42], [-2.09, 6.63, 39.43], [-0.87, 8.07, 39.42], [-0.84, 5.63, 37.99], [1.48, 3.99, 38.04], [-3.21, 4.9, 36.6], [0.23, 4.99, 36.6], [1.45, 6.43, 36.59], [1.46, 4.01, 35.11], [-0.88, 5.68, 35.22], [-0.89, 3.23, 33.81], [-2.04, 6.58, 33.86], [-0.92, 8.1, 33.76], [-0.89, 5.63, 32.46], [1.47, 3.95, 32.3], [-3.14, 4.84, 30.9], [0.15, 5.01, 31.07], [1.4, 6.38, 31.06], [-0.86, 5.78, 29.77]], "largest_force_eV_per_A": 0.078}, "notes_on_the_results": {"warnings": ["In the slab of BaTiO₃, the elements' potentials have shifted from the bulk's by amounts that differ by 0.31 eV, and their mean places its edges.", "BaTiO₃'s bare levels, and so the dipole, are those of its partly filled plane, and may be far from a real surface's. So may the line-up, where the crystals hardly bond.", "In r²SCAN's narrower gaps the two crystals' bands overlap, so charge that passes between them may make the offsets too small.", "The joined cell has rearranged, moving an atom of O in BaTiO₃ by 2.7 Å, and another search could end elsewhere."]}, "run_times": ["structure search with the learned potential PET-MAD and D3 (230 atoms): 911 s on 16 vCPUs (AMD EPYC).", "r²SCAN+rVV10 potentials and edges of a bulk crystal in our DFT code, 2 runs (3 to 5 atoms): 6 to 7 s each on 16 vCPUs (AMD EPYC, Intel Xeon).", "HSE06 band edges of a bulk crystal in our DFT code, 2 runs (3 to 5 atoms): 9 to 14 s each on 16 vCPUs (AMD EPYC, Intel Xeon).", "r²SCAN+rVV10 relaxation of a slab in our DFT code, 3 runs (90 to 230 atoms): 220 to 1,494 s each on 16 vCPUs (AMD EPYC, Intel Xeon).", "r²SCAN+rVV10 single point of a slab in our DFT code, 3 runs (90 to 230 atoms): 80 to 671 s each on 16 vCPUs (AMD EPYC, Intel Xeon)."]}